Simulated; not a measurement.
{"material": "Cmcm MgTi₂O₅(110) on I23 Bi₁₂GeO₂₀(100)", "family": "junctions of semiconductors and insulators", "design": {"substrate": "Bi12GeO20", "film": "MgTi2O5", "fit": 1}, "method": "One abrupt interface between two stoichiometric slabs in vacuum, at 0 K, with the film strained to the substrate. Indices are on the axes of each space group's standard setting. Each crystal was relaxed beforehand in r²SCAN+rVV10 in VASP. The learned potential PET-MAD ranked its faces and endings, and with D3 chose the arrangement, and but for magnetic metals and some other magnets set the film's thinning and inner displacements and each slab's far face, which DFT holds as they are. r²SCAN+rVV10 in our DFT code (PAW, 480 eV, dipole correction) relaxed up to 6 Å on each side of the interface, and the same atoms of each slab alone, for up to three pairs of endings. The values are those of the pair with the highest work of separation less the cost of its two cuts, which is the potential's less what the bare slabs gain in DFT. That pair's bare substrate is then looked up in a table, made once beforehand, of the slabs that this library's calculations relaxed for the same cut of that face. The lowest in the same cell and on the same k-mesh is taken, unless one on another mesh, or in a smaller cell that tiles this one, is clearly lower. Any with more paired anions is passed over. The table's slab is run as it stands, in this cell and on this k-mesh, and here it's 0.13 J/m² lower than the search's own. So the work of separation, the substrate's bare levels and the dipole are that slab's. The bare film is the search's own, and may not be its lowest. The field that carries the joined cell's band edges to the interface is still fitted with the search's own slab. Band edges are those of the unstrained bulk crystals in HSE06, plus any spin–orbit shift, lined up by the atoms' potentials in each slab's middle, and followed to the interface along any field there. The spin–orbit shifts of Bi₁₂GeO₂₀ are HSE06's own, on that build. They're how far the whole zone's edges move, against the mean potential, when the coupling is turned on.", "check_against_measurements": {"summary": "The valence offsets were compared with published measurements on 103 pairs, whatever face was measured, and the conduction offsets on 40, many of them derived from measured gaps. They were 0.91 and 0.93 eV off (root mean square). Half of the valence offsets were within 0.38 eV, but 19 missed by over 1 eV, and the worst by 3.9 eV. Sorted afterwards, those with a face that is said to be made neutral by a partly filled plane, or with a warning of a field, did no better than predicting no change, and those with a gap of over 6 eV were about 1.2 eV off. The work and the dipole are unchecked. About a fifth of the library was added after this comparison: most of its magnets, ordered alloys and semimetals, every crystal of over 24 atoms, and those with Pr, Nd or a noble gas.", "properties": {"valence offset": {"bar": "missed, with a mean error in a change of 0.92 eV, against a bar of 0.35 and 1.76 for predicting no change", "least_change_taken_as_resolved": "0.95 eV"}, "conduction offset": {"bar": "missed, with a mean error in a change of 0.70 eV, against a bar of 0.35 and 1.42 for predicting no change", "least_change_taken_as_resolved": "0.95 eV"}}}, "known_limit": "Our DFT code often warns that a k-mesh, which is shifted off Γ, lacks the crystal's symmetry. For 107 bulk crystals with that warning, the HSE06 gaps were within 0.1 eV of VASP's. Its effect on the slabs is untested.", "warnings": ["Only those faces of Bi₁₂GeO₂₀ that have small cells were tried, so it may have one of lower energy.", "Nothing tests how far the two crystals would react in time, or whether this interface could be grown. Other faces, endings or oxygen contents can give very different values."], "caution": "Some of these results are doubtful; see the notes after them.", "substrate": {"formula": "Bi12GeO20", "space_group": "I23", "lattice_lengths_A": [10.113, 10.113, 10.113], "face": "(100)", "cells_in_the_ending": 1, "outer_planes_before_relaxing": "O₂, Bi₄O₂ at 0.5 Å, O₄ at 1.2 Å, Bi₄O₂ at 1.8 Å", "on_the_relaxed_bare_face": "each element's outermost atom lies at a depth of 0.0 Å for Bi, 0.3 Å for O and 3.9 Å for Ge", "hse06_gap_eV": 3.22, "r2scan_rvv10_gap_without_spin_orbit_coupling_eV": 2.82, "spin_orbit_coupling_included": true, "bare_ionisation_energy_eV": 5.65, "bare_electron_affinity_eV": 2.43}, "film": {"formula": "MgTi2O5", "space_group": "Cmcm", "lattice_lengths_A": [3.732, 9.705, 9.969], "face": "(110)", "cells_in_the_ending": 1, "outer_planes_before_relaxing": "O₂, MgTi₂O at 0.5 Å, O₂ at 0.9 Å, O₂ at 1.3 Å", "on_the_relaxed_bare_face": "each element's outermost atom lies at a depth of 0.0 Å for O, 0.4 Å for Mg and 0.7 Å for Ti", "note": "The lattice lengths are the unstrained crystal's, and the bare levels the strained film's.", "hse06_gap_eV": 4.45, "r2scan_rvv10_gap_without_spin_orbit_coupling_eV": 3.23, "spin_orbit_coupling_included": false, "bare_ionisation_energy_eV": 7.66, "bare_electron_affinity_eV": 3.21}, "fit": "2 cells of MgTi₂O₅(110) on 1 of Bi₁₂GeO₂₀(100), with [1-10] along [001], in 102.3 Å² and 324 atoms; the film is strained by +1.4% and −2.7% in the plane and +1.1% along its normal", "values": {"valence_offset_eV": -0.41, "conduction_offset_eV": 0.83, "work_of_separation_J_per_m2": 0.92, "shortest_distance_across_A": 1.9, "interface_dipole_eV": 1.6, "alignment": "straddling (type I), with the lower conduction edge in Bi₁₂GeO₂₀ and the higher valence edge in Bi₁₂GeO₂₀"}, "standard_errors": {}, "definitions": {"valence_offset_eV": "The film's valence edge less the substrate's.", "conduction_offset_eV": "The film's conduction edge less the substrate's.", "work_of_separation_J_per_m2": "The energy to part the interface into two relaxed slabs, with the film still strained.", "shortest_distance_across_A": "The shortest distance between an atom of the substrate and one of the film.", "interface_dipole_eV": "How far joining raises the film's levels against the substrate's, from where a common vacuum level puts them."}, "search": ["the learned potential PET-MAD, with D3's dispersion, relaxed 32 placings of 2 pairs of endings, and has a work of separation of 1.09 J/m² for this one, against its own bare slabs", "Bi₁₂GeO₂₀ ends, before relaxing and in one cell of its face, in O₂, Bi₄O₂ at 0.5 Å, O₄ at 1.2 Å, Bi₄O₂ at 1.8 Å", "MgTi₂O₅ ends, before relaxing and in one cell of its face, in O₂, MgTi₂O at 0.5 Å, O₂ at 0.9 Å, O₂ at 1.3 Å"], "other_endings": ["with Bi₁₂GeO₂₀ ending in O₂, Bi₂GeO₄ at 1.0 Å, Bi₂ at 1.2 Å, O₂ at 2.0 Å, the search's own cells rank 0.20 J/m² behind in the same DFT, and that pair was taken no further"], "bonding": "shortest distance across 1.90 Å (Ti–O, the film's atom first); contacts within 1.17 times their covalent radii and 0.7 Å of both atoms' shortest: Ti–O 2.9 per nm² at 1.90–2.19 Å, Mg–O 1.0 per nm² at 2.04 Å, O–Bi 2.0 per nm² at 2.17–2.31 Å", "structure": {"cell_A": [[10.113, 0.0, 0.0], [0.0, 10.113, 0.0], [0.0, 0.0, 56.0]], "symbols": "O O Bi Bi O O Ge O O Bi Bi O O O O Bi Bi Bi Bi O O O O O O O O Bi Bi Bi Bi O O O O Bi Bi O O Ge O O Bi Bi O O O O Bi Bi Bi Bi O O O O O O O O Bi Bi Bi Bi O O O O Bi Bi O O Ge O O Bi Bi O O O O Bi Bi Bi Bi O O O O O O O O Bi Bi Bi Bi O O O O Bi Bi O O Ge O O Bi Bi O O O O Bi Bi Bi Bi O O O O O O O O Bi Bi Bi Bi O O O O O Mg Ti Ti O O O O Ti Ti Mg O O O O O O Mg Ti Ti O O O O Ti Ti Mg O O O O O O Mg Ti Ti O O O O Ti Ti Mg O O O O O O Mg Ti Ti O O O O Ti Ti Mg O O O O O O Mg Ti Ti O O O O Ti Ti Mg O O O O O O Mg Ti Ti O O O O Ti Ti Mg O O O O O O Mg Ti Ti O O O O Ti Ti Mg O O O O O O Mg Ti Ti O O O O Ti Ti Mg O O O O O O Mg Ti Ti O O O O Ti Ti Mg O O O O O O Mg Ti Ti O O O O Ti Ti Mg O O O O O O Mg Ti Ti O O O O Ti Ti Mg O O O O O O Mg Ti Ti O O O O Ti Ti Mg O O O", "substrate_atoms": 132, "positions_from_the_learned_potential_A": [[8.97, 1.0, 7.58], [1.14, 9.11, 7.58], [8.58, 6.89, 8.79], [1.54, 3.21, 8.79], [6.22, 2.24, 8.47], [3.9, 7.87, 8.48], [0.0, 10.11, 8.41], [3.36, 2.31, 8.98], [6.75, 7.79, 8.98], [1.97, 7.25, 8.41], [8.15, 2.86, 8.41], [9.19, 9.02, 9.48], [0.92, 1.1, 9.49], [2.46, 5.1, 9.64], [7.65, 5.0, 9.64], [3.31, 10.02, 10.11], [6.8, 0.09, 10.1], [4.95, 3.21, 10.06], [5.17, 6.89, 10.06], [1.92, 8.06, 10.39], [8.2, 2.05, 10.39], [9.6, 6.61, 10.73], [0.51, 3.51, 10.73], [4.98, 8.79, 10.98], [5.13, 1.32, 10.97], [6.86, 6.84, 11.68], [3.25, 3.27, 11.68], [9.95, 1.7, 11.66], [0.16, 8.41, 11.65], [8.11, 5.15, 11.7], [2.0, 4.96, 11.7], [7.62, 9.94, 12.06], [2.49, 0.17, 12.06], [3.97, 6.05, 12.46], [6.15, 4.06, 12.47], [3.29, 1.82, 13.3], [6.83, 8.29, 13.3], [1.35, 7.56, 13.33], [8.76, 2.56, 13.33], [5.06, 5.06, 13.46], [8.76, 7.56, 13.58], [1.35, 2.56, 13.58], [6.83, 1.82, 13.61], [3.29, 8.29, 13.61], [4.03, 4.03, 14.48], [6.08, 6.08, 14.48], [7.61, 0.12, 14.81], [2.5, 9.99, 14.81], [8.29, 4.9, 15.23], [1.82, 5.21, 15.23], [9.96, 8.34, 15.28], [0.15, 1.77, 15.28], [7.04, 3.08, 15.44], [3.08, 7.04, 15.44], [4.93, 1.35, 15.96], [5.18, 8.76, 15.96], [9.99, 3.71, 16.01], [0.12, 6.4, 16.01], [1.98, 1.98, 16.53], [8.13, 8.13, 16.53], [4.9, 6.83, 16.69], [5.21, 3.29, 16.69], [3.23, 0.15, 16.74], [6.88, 9.96, 16.74], [2.56, 4.93, 17.16], [7.56, 5.18, 17.16], [9.09, 1.02, 17.49], [1.02, 9.09, 17.49], [8.34, 6.88, 18.36], [1.77, 3.23, 18.36], [6.4, 2.5, 18.39], [3.71, 7.61, 18.39], [0.0, 0.0, 18.51], [3.71, 2.5, 18.64], [6.4, 7.61, 18.64], [1.77, 6.88, 18.67], [8.34, 3.23, 18.67], [9.09, 9.09, 19.54], [1.02, 1.02, 19.54], [2.56, 5.18, 19.86], [7.56, 4.93, 19.86], [3.23, 9.96, 20.28], [6.88, 0.15, 20.28], [4.9, 3.29, 20.34], [5.21, 6.83, 20.34], [1.98, 8.13, 20.49], [8.13, 1.98, 20.49], [9.99, 6.4, 21.01], [0.12, 3.71, 21.01], [4.93, 8.76, 21.07], [5.18, 1.35, 21.07], [7.04, 7.04, 21.59], [3.08, 3.08, 21.59], [9.96, 1.77, 21.74], [0.15, 8.34, 21.74], [8.29, 5.21, 21.8], [1.82, 4.9, 21.8], [7.66, 9.94, 22.18], [2.47, 0.14, 22.19], [4.0, 6.11, 22.53], [6.08, 4.13, 22.66], [3.31, 1.8, 23.4], [6.75, 8.4, 23.41], [1.25, 7.53, 23.44], [8.76, 2.6, 23.4], [4.92, 5.07, 23.59], [8.52, 7.52, 24.12], [1.37, 2.49, 23.79], [6.86, 1.85, 23.61], [3.14, 8.31, 23.71], [3.85, 4.0, 24.48], [5.78, 6.06, 24.81], [7.57, 0.06, 24.75], [2.39, 10.05, 24.83], [8.24, 4.78, 25.54], [1.67, 5.29, 25.58], [9.45, 8.26, 25.9], [0.3, 1.71, 25.47], [6.88, 2.9, 25.54], [3.05, 7.18, 25.67], [4.67, 1.4, 26.3], [5.26, 8.92, 25.87], [10.03, 3.68, 26.0], [9.94, 6.29, 26.33], [1.84, 1.64, 26.95], [7.69, 8.34, 27.2], [4.99, 6.97, 26.64], [5.05, 3.49, 26.68], [3.17, 10.09, 26.81], [6.71, 0.2, 26.74], [2.69, 4.85, 27.33], [7.19, 4.87, 27.34], [4.48, 4.61, 48.42], [4.47, 8.53, 48.42], [3.66, 1.51, 48.18], [3.56, 6.57, 48.03], [8.2, 9.81, 47.76], [8.2, 3.34, 47.76], [7.24, 5.17, 47.75], [7.24, 7.96, 47.74], [6.49, 2.93, 47.22], [6.49, 0.1, 47.23], [5.69, 8.43, 47.0], [5.69, 4.71, 47.0], [5.25, 1.51, 46.67], [4.97, 6.57, 46.62], [4.08, 3.35, 46.23], [4.08, 9.79, 46.23], [5.93, 4.65, 44.97], [5.93, 8.49, 44.97], [5.11, 1.52, 44.62], [4.9, 6.57, 44.59], [4.36, 9.77, 44.3], [4.36, 3.37, 44.3], [3.58, 5.18, 44.03], [3.58, 7.96, 44.02], [7.82, 2.91, 43.63], [7.81, 0.12, 43.64], [7.04, 8.42, 43.36], [7.03, 4.73, 43.36], [6.5, 1.52, 43.16], [6.28, 6.57, 43.09], [5.44, 3.42, 42.77], [5.44, 9.73, 42.77], [7.23, 4.67, 41.44], [7.24, 8.47, 41.44], [6.4, 1.52, 41.12], [6.17, 6.57, 41.05], [5.64, 9.79, 40.84], [5.64, 3.36, 40.84], [4.86, 5.17, 40.55], [4.86, 7.97, 40.54], [4.06, 2.92, 40.14], [4.05, 0.12, 40.15], [8.34, 8.42, 39.84], [8.34, 4.73, 39.84], [7.81, 1.52, 39.64], [7.58, 6.57, 39.56], [6.74, 3.42, 39.25], [6.74, 9.73, 39.24], [3.48, 4.67, 37.92], [3.48, 8.47, 37.92], [7.7, 1.52, 37.6], [7.47, 6.57, 37.52], [6.94, 9.79, 37.32], [6.94, 3.36, 37.32], [6.16, 5.17, 37.02], [6.17, 7.97, 37.02], [5.36, 2.92, 36.62], [5.36, 0.12, 36.63], [4.58, 8.42, 36.32], [4.58, 4.73, 36.32], [4.05, 1.52, 36.12], [3.82, 6.57, 36.04], [8.04, 3.42, 35.72], [8.04, 9.73, 35.72], [4.78, 4.67, 34.4], [4.78, 8.47, 34.4], [3.95, 1.52, 34.08], [3.72, 6.57, 34.0], [8.25, 9.8, 33.75], [8.28, 3.36, 33.77], [7.48, 5.18, 33.46], [7.49, 7.98, 33.48], [6.67, 2.91, 33.11], [6.63, 0.13, 33.15], [5.88, 8.42, 32.81], [5.89, 4.72, 32.79], [5.33, 1.52, 32.65], [5.12, 6.57, 32.52], [4.28, 3.43, 32.21], [4.24, 9.66, 32.19], [6.11, 4.66, 30.86], [6.13, 8.52, 30.91], [5.2, 1.45, 30.68], [4.98, 6.57, 30.52], [4.5, 9.77, 30.23], [4.45, 3.39, 30.29], [3.76, 5.15, 29.9], [3.74, 7.97, 29.86], [8.05, 2.97, 29.51], [8.03, 0.14, 29.4], [7.18, 8.3, 29.3], [7.2, 4.72, 29.24], [6.73, 1.57, 29.51], [6.42, 6.63, 29.1], [5.65, 3.16, 28.75], [5.63, 9.64, 28.7], [9.54, 4.61, 48.42], [9.53, 8.53, 48.42], [8.72, 1.51, 48.18], [8.61, 6.57, 48.03], [3.14, 9.81, 47.76], [3.14, 3.34, 47.76], [2.18, 5.17, 47.75], [2.18, 7.96, 47.74], [1.43, 2.93, 47.22], [1.43, 0.1, 47.23], [0.63, 8.43, 47.0], [0.63, 4.71, 47.0], [0.19, 1.51, 46.67], [10.03, 6.57, 46.62], [9.14, 3.35, 46.23], [9.14, 9.79, 46.23], [0.88, 4.65, 44.97], [0.87, 8.49, 44.97], [0.05, 1.52, 44.62], [9.96, 6.57, 44.59], [9.42, 9.77, 44.3], [9.42, 3.37, 44.3], [8.63, 5.18, 44.03], [8.63, 7.96, 44.02], [2.76, 2.91, 43.63], [2.76, 0.12, 43.64], [1.98, 8.42, 43.36], [1.98, 4.73, 43.36], [1.45, 1.52, 43.16], [1.22, 6.57, 43.09], [0.38, 3.42, 42.77], [0.38, 9.73, 42.77], [2.18, 4.67, 41.44], [2.18, 8.47, 41.44], [1.34, 1.52, 41.12], [1.11, 6.57, 41.05], [0.58, 9.79, 40.84], [0.58, 3.36, 40.84], [9.92, 5.17, 40.55], [9.92, 7.97, 40.54], [9.11, 2.92, 40.14], [9.11, 0.12, 40.15], [3.28, 8.42, 39.84], [3.28, 4.73, 39.84], [2.75, 1.52, 39.64], [2.52, 6.57, 39.56], [1.68, 3.42, 39.25], [1.68, 9.73, 39.24], [8.54, 4.67, 37.92], [8.54, 8.47, 37.92], [2.64, 1.52, 37.6], [2.41, 6.57, 37.52], [1.88, 9.79, 37.32], [1.89, 3.36, 37.32], [1.11, 5.17, 37.02], [1.11, 7.97, 37.02], [0.3, 2.92, 36.62], [0.3, 0.12, 36.63], [9.64, 8.42, 36.32], [9.64, 4.73, 36.32], [9.11, 1.52, 36.12], [8.88, 6.57, 36.04], [2.99, 3.42, 35.72], [2.99, 9.73, 35.72], [9.84, 4.67, 34.4], [9.84, 8.47, 34.4], [9.0, 1.52, 34.08], [8.77, 6.57, 34.0], [3.2, 9.79, 33.78], [3.18, 3.38, 33.79], [2.42, 5.17, 33.48], [2.4, 7.96, 33.53], [1.6, 2.91, 33.11], [1.58, 0.13, 33.15], [0.81, 8.43, 32.89], [0.83, 4.73, 32.78], [0.28, 1.51, 32.55], [0.07, 6.6, 32.55], [9.37, 3.41, 32.19], [9.33, 9.76, 32.17], [1.04, 4.77, 30.9], [1.07, 8.49, 30.97], [0.2, 1.51, 30.48], [10.07, 6.56, 30.52], [9.6, 9.81, 30.15], [9.67, 3.45, 30.2], [8.78, 5.23, 29.89], [8.79, 7.98, 30.01], [2.92, 2.91, 29.55], [2.93, 0.16, 29.45], [1.99, 8.37, 29.45], [2.1, 4.78, 29.12], [1.55, 1.62, 28.97], [1.44, 6.65, 29.04], [0.64, 3.53, 28.75], [0.63, 9.54, 28.65]], "relaxed_positions_A": [[8.97, 1.0, 7.58], [1.14, 9.11, 7.58], [8.58, 6.89, 8.79], [1.54, 3.21, 8.79], [6.22, 2.24, 8.47], [3.9, 7.87, 8.48], [0.0, 10.11, 8.41], [3.36, 2.31, 8.98], [6.75, 7.79, 8.98], [1.97, 7.25, 8.41], [8.15, 2.86, 8.41], [9.19, 9.02, 9.48], [0.92, 1.1, 9.49], [2.46, 5.1, 9.64], [7.65, 5.0, 9.64], [3.31, 10.02, 10.11], [6.8, 0.09, 10.1], [4.95, 3.21, 10.06], [5.17, 6.89, 10.06], [1.92, 8.06, 10.39], [8.2, 2.05, 10.39], [9.6, 6.61, 10.73], [0.51, 3.51, 10.73], [4.98, 8.79, 10.98], [5.13, 1.32, 10.97], [6.86, 6.84, 11.68], [3.25, 3.27, 11.68], [9.95, 1.7, 11.66], [0.16, 8.41, 11.65], [8.11, 5.15, 11.7], [2.0, 4.96, 11.7], [7.62, 9.94, 12.06], [2.49, 0.17, 12.06], [3.97, 6.05, 12.46], [6.15, 4.06, 12.47], [3.29, 1.82, 13.3], [6.83, 8.29, 13.3], [1.35, 7.56, 13.33], [8.76, 2.56, 13.33], [5.06, 5.06, 13.46], [8.76, 7.56, 13.58], [1.35, 2.56, 13.58], [6.83, 1.82, 13.61], [3.29, 8.29, 13.61], [4.03, 4.03, 14.48], [6.08, 6.08, 14.48], [7.61, 0.12, 14.81], [2.5, 9.99, 14.81], [8.29, 4.9, 15.23], [1.82, 5.21, 15.23], [9.96, 8.34, 15.28], [0.15, 1.77, 15.28], [7.04, 3.08, 15.44], [3.08, 7.04, 15.44], [4.93, 1.35, 15.96], [5.18, 8.76, 15.96], [9.99, 3.71, 16.01], [0.12, 6.4, 16.01], [1.98, 1.98, 16.53], [8.13, 8.13, 16.53], [4.9, 6.83, 16.69], [5.21, 3.29, 16.69], [3.23, 0.15, 16.74], [6.88, 9.96, 16.74], [2.56, 4.93, 17.16], [7.56, 5.18, 17.16], [9.09, 1.02, 17.49], [1.02, 9.09, 17.49], [8.34, 6.88, 18.36], [1.77, 3.23, 18.36], [6.4, 2.5, 18.39], [3.71, 7.61, 18.39], [0.0, 0.0, 18.51], [3.71, 2.5, 18.64], [6.4, 7.61, 18.64], [1.77, 6.88, 18.67], [8.34, 3.23, 18.67], [9.09, 9.09, 19.54], [1.02, 1.02, 19.54], [2.56, 5.18, 19.86], [7.56, 4.93, 19.86], [3.23, 9.96, 20.28], [6.88, 0.15, 20.28], [4.9, 3.29, 20.34], [5.21, 6.83, 20.34], [1.98, 8.13, 20.49], [8.13, 1.98, 20.49], [9.99, 6.4, 21.01], [0.12, 3.71, 21.01], [4.93, 8.76, 21.07], [5.18, 1.35, 21.07], [7.04, 7.04, 21.59], [3.08, 3.08, 21.59], [9.96, 1.77, 21.74], [0.15, 8.34, 21.74], [8.29, 5.21, 21.8], [1.82, 4.9, 21.8], [7.67, 9.94, 22.16], [2.46, 0.15, 22.18], [4.01, 6.12, 22.5], [6.08, 4.13, 22.64], [3.3, 1.8, 23.41], [6.75, 8.4, 23.42], [1.27, 7.51, 23.41], [8.76, 2.59, 23.39], [4.92, 5.07, 23.57], [8.53, 7.54, 24.11], [1.37, 2.48, 23.78], [6.85, 1.85, 23.6], [3.14, 8.31, 23.7], [3.83, 4.0, 24.45], [5.78, 6.06, 24.8], [7.57, 0.06, 24.74], [2.37, 10.05, 24.82], [8.23, 4.77, 25.53], [1.66, 5.29, 25.58], [9.44, 8.25, 25.92], [0.29, 1.71, 25.46], [6.87, 2.89, 25.52], [3.05, 7.17, 25.64], [4.66, 1.4, 26.3], [5.25, 8.91, 25.84], [10.02, 3.67, 25.98], [9.92, 6.28, 26.32], [1.83, 1.65, 26.94], [7.68, 8.32, 27.17], [4.98, 6.97, 26.63], [5.04, 3.49, 26.67], [3.15, 10.1, 26.8], [6.68, 0.18, 26.72], [2.69, 4.85, 27.31], [7.17, 4.87, 27.31], [4.49, 4.61, 48.41], [4.48, 8.54, 48.41], [3.67, 1.52, 48.17], [3.57, 6.58, 48.01], [8.21, 9.81, 47.75], [8.21, 3.34, 47.75], [7.25, 5.18, 47.73], [7.25, 7.97, 47.72], [6.5, 2.93, 47.2], [6.49, 0.1, 47.21], [5.7, 8.43, 46.98], [5.7, 4.72, 46.98], [5.26, 1.52, 46.65], [4.98, 6.58, 46.6], [4.09, 3.35, 46.21], [4.09, 9.8, 46.21], [5.94, 4.66, 44.96], [5.94, 8.5, 44.96], [5.11, 1.52, 44.6], [4.91, 6.58, 44.58], [4.37, 9.78, 44.28], [4.37, 3.37, 44.28], [3.59, 5.18, 44.01], [3.59, 7.97, 44.01], [7.82, 2.92, 43.62], [7.82, 0.12, 43.62], [7.04, 8.42, 43.34], [7.04, 4.73, 43.35], [6.51, 1.52, 43.14], [6.28, 6.58, 43.07], [5.45, 3.42, 42.75], [5.45, 9.73, 42.75], [7.24, 4.68, 41.42], [7.24, 8.48, 41.42], [6.41, 1.52, 41.11], [6.18, 6.58, 41.03], [5.65, 9.79, 40.83], [5.65, 3.36, 40.83], [4.87, 5.17, 40.53], [4.87, 7.98, 40.52], [4.07, 2.92, 40.13], [4.06, 0.12, 40.13], [8.35, 8.42, 39.82], [8.34, 4.73, 39.82], [7.81, 1.52, 39.62], [7.59, 6.58, 39.55], [6.75, 3.42, 39.23], [6.75, 9.73, 39.23], [3.49, 4.68, 37.9], [3.49, 8.48, 37.9], [7.71, 1.52, 37.58], [7.48, 6.58, 37.51], [6.95, 9.79, 37.31], [6.95, 3.36, 37.3], [6.17, 5.17, 37.01], [6.18, 7.98, 37.0], [5.37, 2.92, 36.6], [5.36, 0.12, 36.61], [4.59, 8.42, 36.3], [4.59, 4.73, 36.3], [4.06, 1.52, 36.1], [3.83, 6.58, 36.02], [8.05, 3.42, 35.71], [8.05, 9.73, 35.71], [4.79, 4.68, 34.38], [4.79, 8.48, 34.38], [3.95, 1.52, 34.06], [3.73, 6.58, 33.99], [8.25, 9.81, 33.75], [8.28, 3.36, 33.77], [7.49, 5.18, 33.44], [7.49, 7.98, 33.45], [6.67, 2.91, 33.1], [6.64, 0.13, 33.13], [5.89, 8.42, 32.8], [5.9, 4.72, 32.78], [5.34, 1.53, 32.63], [5.14, 6.58, 32.51], [4.29, 3.42, 32.19], [4.25, 9.67, 32.17], [6.11, 4.66, 30.84], [6.13, 8.52, 30.89], [5.21, 1.46, 30.65], [4.98, 6.57, 30.5], [4.5, 9.77, 30.22], [4.45, 3.39, 30.28], [3.76, 5.16, 29.88], [3.74, 7.98, 29.84], [8.04, 2.97, 29.48], [8.03, 0.14, 29.37], [7.17, 8.31, 29.3], [7.2, 4.73, 29.23], [6.73, 1.58, 29.48], [6.42, 6.63, 29.08], [5.64, 3.17, 28.73], [5.63, 9.64, 28.67], [9.54, 4.61, 48.41], [9.54, 8.54, 48.41], [8.72, 1.52, 48.17], [8.62, 6.58, 48.01], [3.15, 9.81, 47.75], [3.15, 3.34, 47.75], [2.19, 5.18, 47.73], [2.19, 7.97, 47.72], [1.44, 2.93, 47.2], [1.44, 0.1, 47.21], [0.64, 8.43, 46.98], [0.64, 4.72, 46.98], [0.2, 1.52, 46.65], [10.04, 6.58, 46.6], [9.15, 3.35, 46.21], [9.14, 9.8, 46.21], [0.88, 4.66, 44.96], [0.88, 8.5, 44.96], [0.06, 1.52, 44.6], [9.97, 6.58, 44.58], [9.42, 9.78, 44.28], [9.42, 3.37, 44.28], [8.64, 5.18, 44.01], [8.64, 7.97, 44.01], [2.77, 2.92, 43.62], [2.77, 0.12, 43.62], [1.99, 8.42, 43.34], [1.99, 4.73, 43.35], [1.46, 1.52, 43.14], [1.23, 6.58, 43.07], [0.39, 3.42, 42.75], [0.39, 9.73, 42.75], [2.19, 4.68, 41.42], [2.19, 8.48, 41.42], [1.35, 1.52, 41.11], [1.12, 6.58, 41.03], [0.59, 9.79, 40.83], [0.59, 3.36, 40.83], [9.93, 5.17, 40.53], [9.93, 7.98, 40.52], [9.12, 2.92, 40.13], [9.12, 0.12, 40.13], [3.29, 8.42, 39.82], [3.29, 4.73, 39.82], [2.76, 1.52, 39.62], [2.53, 6.58, 39.55], [1.69, 3.42, 39.23], [1.69, 9.73, 39.23], [8.55, 4.68, 37.9], [8.55, 8.48, 37.9], [2.65, 1.52, 37.58], [2.42, 6.58, 37.51], [1.89, 9.79, 37.31], [1.89, 3.36, 37.3], [1.12, 5.17, 37.01], [1.12, 7.98, 37.0], [0.31, 2.92, 36.6], [0.31, 0.12, 36.61], [9.65, 8.42, 36.3], [9.65, 4.73, 36.3], [9.12, 1.52, 36.1], [8.89, 6.58, 36.02], [3.0, 3.42, 35.71], [2.99, 9.73, 35.71], [9.85, 4.68, 34.38], [9.85, 8.48, 34.38], [9.01, 1.52, 34.06], [8.78, 6.58, 33.99], [3.2, 9.8, 33.78], [3.18, 3.38, 33.79], [2.43, 5.18, 33.46], [2.41, 7.97, 33.51], [1.6, 2.91, 33.09], [1.59, 0.13, 33.13], [0.82, 8.43, 32.87], [0.83, 4.73, 32.77], [0.28, 1.52, 32.53], [0.08, 6.6, 32.53], [9.38, 3.41, 32.17], [9.33, 9.77, 32.15], [1.05, 4.78, 30.87], [1.07, 8.48, 30.95], [0.19, 1.51, 30.46], [10.07, 6.57, 30.51], [9.6, 9.81, 30.15], [9.66, 3.46, 30.19], [8.77, 5.23, 29.89], [8.78, 7.98, 30.0], [2.92, 2.92, 29.52], [2.94, 0.17, 29.42], [1.98, 8.38, 29.42], [2.09, 4.77, 29.12], [1.54, 1.63, 28.96], [1.43, 6.65, 29.01], [0.63, 3.53, 28.74], [0.62, 9.55, 28.63]], "largest_force_eV_per_A": 0.03}, "notes_on_the_results": {"warnings": ["The slab of MgTi₂O₅ carries a field, by which its levels are put 0.15 eV lower at the interface than in its middle. The values are less sure for that.", "Alone, the slab of Bi₁₂GeO₂₀ has rearranged, moving an atom of O by 2.0 Å. Its bare levels are that slab's, and the work is measured against it.", "The method joins the film to the table's slab again only where under 0.5 J/m² of work is left, so this joined cell is the search's own, and may not be the lowest. A lower one would have a higher work, and could have another line-up and dipole.", "The comparison with measurements had each search's own bare slabs and joined cell, so it doesn't test a work that is found this way.", "The comparison with measurements had no search of the whole zone, and took every spin–orbit shift from r²SCAN, so it doesn't test how the edges of Bi₁₂GeO₂₀ are found here."]}, "run_times": ["structure search with the learned potential PET-MAD and D3 (324 atoms): 984 s on 16 vCPUs (Intel Xeon).", "r²SCAN+rVV10 potentials and edges of a bulk crystal in our DFT code, 2 runs (16 to 33 atoms): 10 to 15 s each on 16 vCPUs (AMD EPYC, Intel Xeon).", "HSE06 band edges of a bulk crystal in our DFT code (33 atoms): 19 s on 60 vCPUs (AMD EPYC).", "HSE06 band edges of a bulk crystal in our DFT code (16 atoms): 21 s on 16 vCPUs (Intel Xeon).", "r²SCAN+rVV10 relaxation of a slab in our DFT code, 5 runs (132 to 324 atoms): 149 to 1,622 s each on 16 vCPUs (AMD EPYC, Intel Xeon).", "r²SCAN+rVV10 single point of a slab in our DFT code, 5 runs (132 to 324 atoms): 54 to 645 s each on 16 vCPUs (AMD EPYC, Intel Xeon).", "r²SCAN+rVV10 single point of the table's slab in our DFT code (132 atoms): 62 s on 16 vCPUs (Intel Xeon).", "HSE06 band edges of Bi₁₂GeO₂₀, at listed points and over the zone, in our DFT code (33 atoms): 41 s on 16 vCPUs (AMD EPYC).", "HSE06 band edges of Bi₁₂GeO₂₀ over the zone, without and with spin–orbit coupling, each started from r²SCAN, in our DFT code (33 atoms): 782 s on 16 vCPUs (Intel Xeon).", "HSE06 band edges of MgTi₂O₅, at listed points and over the zone, in our DFT code (16 atoms): 19 s on 16 vCPUs (Intel Xeon)."]}